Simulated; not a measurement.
{"material": "R3m GeTe(11-20) on Pnma Ca₂Si(011)", "family": "junctions of semiconductors and insulators", "design": {"substrate": "Ca2Si", "film": "GeTe", "fit": 1}, "method": "One abrupt interface between two stoichiometric slabs in vacuum, at 0 K, with the film strained to the substrate. Indices are on the axes of each space group's standard setting. Each crystal was relaxed beforehand in r²SCAN+rVV10 in VASP. The learned potential PET-MAD ranked its faces and endings, and with D3 chose the arrangement, and but for magnetic metals and some other magnets set the film's thinning and inner displacements and each slab's far face, which DFT holds as they are. r²SCAN+rVV10 in our DFT code (PAW, 480 eV, dipole correction) relaxed up to 6 Å on each side of the interface, and the same atoms of each slab alone, for up to three pairs of endings. The values are those of the pair with the highest work of separation less the cost of its two cuts, which is the potential's less what the bare slabs gain in DFT. Band edges are those of the unstrained bulk crystals in HSE06, plus any spin–orbit shift, lined up by the atoms' potentials in each slab's middle, and followed to the interface along any field there. The spin–orbit shifts of GeTe are HSE06's own, on that build. They're how far the whole zone's edges move, against the mean potential, when the coupling is turned on.", "check_against_measurements": {"summary": "The valence offsets were compared with published measurements on 103 pairs, whatever face was measured, and the conduction offsets on 40, many of them derived from measured gaps. They were 0.91 and 0.93 eV off (root mean square). Half of the valence offsets were within 0.38 eV, but 19 missed by over 1 eV, and the worst by 3.9 eV. Sorted afterwards, those with a face that is said to be made neutral by a partly filled plane, or with a warning of a field, did no better than predicting no change, and those with a gap of over 6 eV were about 1.2 eV off. The work and the dipole are unchecked. About a fifth of the library was added after this comparison: most of its magnets, ordered alloys and semimetals, every crystal of over 24 atoms, and those with Pr, Nd or a noble gas.", "properties": {"valence offset": {"bar": "missed, with a mean error in a change of 0.92 eV, against a bar of 0.35 and 1.76 for predicting no change", "least_change_taken_as_resolved": "0.95 eV"}, "conduction offset": {"bar": "missed, with a mean error in a change of 0.70 eV, against a bar of 0.35 and 1.42 for predicting no change", "least_change_taken_as_resolved": "0.95 eV"}}}, "known_limit": "Our DFT code often warns that a k-mesh, which is shifted off Γ, lacks the crystal's symmetry. For 107 bulk crystals with that warning, the HSE06 gaps were within 0.1 eV of VASP's. Its effect on the slabs is untested.", "warnings": ["Nothing tests how far the two crystals would react in time, or whether this interface could be grown. Other faces, endings or oxygen contents can give very different values."], "caution": "Some of these results are doubtful; see the notes after them.", "substrate": {"formula": "Ca2Si", "space_group": "Pnma", "lattice_lengths_A": [7.59, 4.809, 8.998], "face": "(011)", "cells_in_the_ending": 1, "outer_planes_before_relaxing": "Ca₂, Ca₂Si₂ at 1.1 Å, Ca₂Si₂ at 2.5 Å", "on_the_relaxed_bare_face": "each element's outermost atom lies at a depth of 0.0 Å for Ca and 0.9 Å for Si", "hse06_gap_eV": 0.68, "r2scan_rvv10_gap_without_spin_orbit_coupling_eV": 0.5, "spin_orbit_coupling_included": false, "bare_ionisation_energy_eV": 2.51, "bare_electron_affinity_eV": 1.84}, "film": {"formula": "GeTe", "space_group": "R3m", "lattice_lengths_A": [4.177, 4.177, 10.751], "face": "(11-20)", "cells_in_the_ending": 1, "outer_planes_before_relaxing": "GeTe, GeTe at 2.1 Å", "on_the_relaxed_bare_face": "each element's outermost atom lies at a depth of 0.0 Å for Te and 0.2 Å for Ge", "note": "The lattice lengths are the unstrained crystal's, and the bare levels the strained film's.", "hse06_gap_eV": 0.6, "r2scan_rvv10_gap_without_spin_orbit_coupling_eV": 0.55, "spin_orbit_coupling_included": true, "bare_ionisation_energy_eV": 4.66, "bare_electron_affinity_eV": 4.06}, "fit": "3 cells of GeTe(11-20) on 1 of Ca₂Si(011), with [1-102] along [100], in 77.4 Å² and 138 atoms; the film is strained by +1.5% and −1.9% in the plane and +0.9% along its normal", "values": {"valence_offset_eV": 0.25, "conduction_offset_eV": 0.18, "work_of_separation_J_per_m2": 1.64, "shortest_distance_across_A": 2.34, "interface_dipole_eV": 2.4, "alignment": "staggered (type II), with the lower conduction edge in Ca₂Si and the higher valence edge in GeTe"}, "standard_errors": {}, "definitions": {"valence_offset_eV": "The film's valence edge less the substrate's.", "conduction_offset_eV": "The film's conduction edge less the substrate's.", "work_of_separation_J_per_m2": "The energy to part the interface into two relaxed slabs, with the film still strained.", "shortest_distance_across_A": "The shortest distance between an atom of the substrate and one of the film.", "interface_dipole_eV": "How far joining raises the film's levels against the substrate's, from where a common vacuum level puts them."}, "search": ["the learned potential PET-MAD, with D3's dispersion, relaxed 32 placings, and has a work of separation of 1.82 J/m² for this one", "Ca₂Si ends, before relaxing and in one cell of its face, in Ca₂, Ca₂Si₂ at 1.1 Å, Ca₂Si₂ at 2.5 Å", "GeTe ends, before relaxing and in one cell of its face, in GeTe, GeTe at 2.1 Å"], "other_endings": [], "bonding": "shortest distance across 2.34 Å (Ge–Si, the film's atom first); contacts within 1.17 times their covalent radii and 0.7 Å of both atoms' shortest: Ge–Si 3.9 per nm² at 2.34–2.40 Å, Ge–Ca 3.9 per nm² at 2.97–3.03 Å, Te–Ca 14.2 per nm² at 3.08–3.42 Å", "structure": {"cell_A": [[7.59, 0.0, 0.0], [0.0, 10.203, 0.0], [0.0, 0.0, 60.48]], "symbols": "Ca Ca Ca Ca Si Si Si Si Ca Ca Ca Ca Ca Ca Ca Ca Si Si Si Si Ca Ca Ca Ca Ca Ca Ca Ca Si Si Si Si Ca Ca Ca Ca Ca Ca Ca Ca Si Si Si Si Ca Ca Ca Ca Ca Ca Ca Ca Si Si Si Si Ca Ca Ca Ca Ca Ca Ca Ca Si Si Si Si Ca Ca Ca Ca Ge Te Ge Te Ge Te Ge Te Ge Te Ge Te Ge Te Ge Te Ge Te Ge Te Ge Te Ge Te Ge Te Ge Te Ge Te Ge Te Ge Te Ge Te Ge Te Ge Te Ge Te Ge Te Ge Te Ge Te Ge Te Ge Te Ge Te Ge Te Ge Te Ge Te Ge Te Ge Te Ge Te", "substrate_atoms": 72, "positions_from_the_learned_potential_A": [[3.22, 3.83, 6.58], [0.57, 8.94, 6.59], [5.1, 6.7, 7.28], [6.28, 1.59, 7.28], [1.71, 1.43, 7.53], [2.09, 6.53, 7.53], [5.49, 4.1, 8.66], [5.89, 9.21, 8.66], [2.96, 9.15, 8.7], [0.84, 4.05, 8.7], [3.78, 2.07, 9.93], [0.02, 7.17, 9.93], [3.61, 5.92, 10.4], [0.19, 0.82, 10.4], [4.97, 9.04, 11.53], [6.42, 3.94, 11.53], [1.87, 3.71, 11.66], [1.92, 8.81, 11.66], [5.72, 6.5, 12.89], [5.67, 1.4, 12.89], [2.62, 1.17, 13.02], [1.17, 6.27, 13.02], [3.94, 4.25, 14.09], [7.44, 9.35, 14.09], [3.65, 8.22, 14.7], [0.15, 3.12, 14.7], [4.97, 1.11, 15.77], [6.42, 6.21, 15.77], [1.87, 5.98, 15.9], [1.92, 0.88, 15.9], [5.72, 8.76, 17.14], [5.67, 3.66, 17.14], [2.62, 3.43, 17.26], [1.17, 8.53, 17.26], [3.94, 6.52, 18.33], [7.44, 1.42, 18.33], [3.65, 0.28, 18.94], [0.15, 5.39, 18.94], [4.97, 3.37, 20.02], [6.42, 8.47, 20.02], [1.87, 8.24, 20.14], [1.92, 3.14, 20.14], [5.72, 0.83, 21.38], [5.67, 5.93, 21.38], [2.62, 5.7, 21.5], [1.17, 0.6, 21.5], [3.94, 8.79, 22.58], [7.44, 3.69, 22.58], [3.65, 2.55, 23.18], [0.15, 7.65, 23.18], [4.97, 5.64, 24.26], [6.42, 0.54, 24.26], [1.87, 0.31, 24.38], [1.92, 5.41, 24.38], [5.72, 3.09, 25.62], [5.67, 8.2, 25.62], [2.71, 7.98, 25.68], [1.24, 2.87, 25.77], [3.95, 0.86, 27.03], [7.42, 5.99, 26.88], [3.61, 4.91, 27.46], [0.1, 9.85, 27.14], [4.73, 8.02, 28.9], [6.58, 2.9, 28.49], [2.04, 2.61, 28.66], [1.87, 7.74, 28.37], [6.01, 5.53, 29.45], [6.0, 0.34, 29.56], [1.53, 10.13, 30.18], [1.0, 4.15, 31.15], [4.12, 2.01, 31.73], [6.71, 7.24, 31.87], [3.55, 2.97, 53.66], [0.73, 1.12, 53.9], [7.27, 2.85, 52.01], [2.01, 4.53, 51.83], [3.68, 2.84, 49.49], [0.78, 1.1, 49.57], [7.43, 2.71, 47.5], [2.04, 4.49, 47.5], [3.64, 2.71, 45.39], [0.77, 1.09, 45.39], [7.43, 2.71, 43.28], [2.04, 4.49, 43.28], [3.64, 2.71, 41.17], [0.77, 1.09, 41.18], [7.43, 2.71, 39.07], [2.04, 4.49, 39.07], [3.54, 2.8, 36.78], [0.8, 1.06, 36.92], [7.51, 2.89, 34.92], [2.05, 4.59, 34.77], [4.02, 4.91, 30.63], [1.09, 1.48, 32.78], [6.08, 9.77, 53.66], [3.26, 7.92, 53.9], [2.21, 9.65, 52.01], [4.54, 1.13, 51.83], [6.21, 9.65, 49.49], [3.31, 7.9, 49.57], [2.37, 9.51, 47.5], [4.57, 1.09, 47.5], [6.17, 9.51, 45.39], [3.3, 7.89, 45.39], [2.37, 9.51, 43.28], [4.57, 1.09, 43.28], [6.17, 9.51, 41.17], [3.3, 7.89, 41.18], [2.37, 9.51, 39.07], [4.57, 1.09, 39.07], [6.08, 9.6, 36.83], [3.3, 7.93, 36.95], [2.42, 9.66, 34.77], [4.62, 1.12, 34.82], [6.38, 0.0, 31.84], [3.66, 8.52, 32.13], [1.02, 6.37, 53.66], [5.79, 4.52, 53.9], [4.74, 6.25, 52.01], [7.07, 7.93, 51.83], [1.15, 6.25, 49.49], [5.84, 4.5, 49.57], [4.9, 6.11, 47.5], [7.1, 7.89, 47.5], [1.11, 6.11, 45.39], [5.83, 4.49, 45.39], [4.9, 6.11, 43.28], [7.1, 7.89, 43.28], [1.11, 6.11, 41.17], [5.83, 4.49, 41.18], [4.9, 6.11, 39.07], [7.1, 7.89, 39.07], [1.06, 6.22, 36.8], [5.82, 4.49, 36.95], [4.9, 6.15, 34.96], [7.14, 7.86, 34.91], [2.05, 6.89, 30.63], [5.81, 4.45, 32.9]], "relaxed_positions_A": [[3.22, 3.83, 6.58], [0.57, 8.94, 6.59], [5.1, 6.7, 7.28], [6.28, 1.59, 7.28], [1.71, 1.43, 7.53], [2.09, 6.53, 7.53], [5.49, 4.1, 8.66], [5.89, 9.21, 8.66], [2.96, 9.15, 8.7], [0.84, 4.05, 8.7], [3.78, 2.07, 9.93], [0.02, 7.17, 9.93], [3.61, 5.92, 10.4], [0.19, 0.82, 10.4], [4.97, 9.04, 11.53], [6.42, 3.94, 11.53], [1.87, 3.71, 11.66], [1.92, 8.81, 11.66], [5.72, 6.5, 12.89], [5.67, 1.4, 12.89], [2.62, 1.17, 13.02], [1.17, 6.27, 13.02], [3.94, 4.25, 14.09], [7.44, 9.35, 14.09], [3.65, 8.22, 14.7], [0.15, 3.12, 14.7], [4.97, 1.11, 15.77], [6.42, 6.21, 15.77], [1.87, 5.98, 15.9], [1.92, 0.88, 15.9], [5.72, 8.76, 17.14], [5.67, 3.66, 17.14], [2.62, 3.43, 17.26], [1.17, 8.53, 17.26], [3.94, 6.52, 18.33], [7.44, 1.42, 18.33], [3.65, 0.28, 18.94], [0.15, 5.39, 18.94], [4.97, 3.37, 20.02], [6.42, 8.47, 20.02], [1.87, 8.24, 20.14], [1.92, 3.14, 20.14], [5.72, 0.83, 21.38], [5.67, 5.93, 21.38], [2.62, 5.7, 21.5], [1.17, 0.6, 21.5], [3.94, 8.79, 22.58], [7.44, 3.69, 22.58], [3.65, 2.55, 23.18], [0.15, 7.65, 23.18], [4.97, 5.64, 24.26], [6.42, 0.54, 24.26], [1.87, 0.31, 24.38], [1.92, 5.41, 24.38], [5.72, 3.09, 25.62], [5.67, 8.2, 25.62], [2.71, 7.96, 25.67], [1.27, 2.87, 25.77], [3.99, 0.82, 26.98], [7.39, 5.98, 26.84], [3.63, 4.88, 27.44], [0.14, 9.83, 27.1], [4.7, 8.01, 28.9], [6.61, 2.87, 28.51], [2.13, 2.58, 28.75], [1.83, 7.71, 28.38], [6.0, 5.51, 29.44], [6.11, 0.26, 29.55], [1.57, 10.13, 30.18], [0.99, 4.14, 31.21], [4.06, 1.94, 31.76], [6.63, 7.23, 31.88], [3.57, 3.0, 53.61], [0.75, 1.14, 53.85], [7.29, 2.88, 51.96], [2.03, 4.55, 51.78], [3.7, 2.87, 49.45], [0.8, 1.12, 49.52], [7.46, 2.74, 47.45], [2.06, 4.52, 47.45], [3.66, 2.74, 45.34], [0.8, 1.12, 45.35], [7.46, 2.74, 43.24], [2.06, 4.52, 43.24], [3.66, 2.74, 41.13], [0.8, 1.12, 41.13], [7.46, 2.74, 39.02], [2.06, 4.52, 39.02], [3.57, 2.79, 36.81], [0.82, 1.06, 36.88], [7.5, 2.93, 34.95], [2.04, 4.61, 34.7], [4.01, 4.91, 30.59], [1.07, 1.44, 32.81], [6.1, 9.8, 53.61], [3.28, 7.94, 53.85], [2.23, 9.68, 51.96], [4.56, 1.15, 51.78], [6.23, 9.67, 49.45], [3.33, 7.92, 49.52], [2.4, 9.54, 47.45], [4.59, 1.12, 47.45], [6.19, 9.54, 45.34], [3.33, 7.92, 45.35], [2.4, 9.54, 43.24], [4.59, 1.12, 43.24], [6.19, 9.54, 41.13], [3.33, 7.92, 41.13], [2.4, 9.54, 39.02], [4.59, 1.12, 39.02], [6.09, 9.58, 36.82], [3.32, 7.92, 36.91], [2.4, 9.67, 34.85], [4.59, 1.11, 34.82], [6.42, 0.05, 31.85], [3.59, 8.51, 32.09], [1.04, 6.4, 53.61], [5.81, 4.54, 53.85], [4.76, 6.28, 51.96], [7.09, 7.96, 51.78], [1.17, 6.27, 49.45], [5.86, 4.52, 49.52], [4.92, 6.14, 47.45], [7.12, 7.92, 47.45], [1.13, 6.14, 45.34], [5.86, 4.52, 45.35], [4.92, 6.14, 43.24], [7.12, 7.92, 43.24], [1.13, 6.14, 41.13], [5.86, 4.52, 41.13], [4.92, 6.14, 39.02], [7.12, 7.92, 39.02], [1.07, 6.22, 36.77], [5.84, 4.49, 36.93], [4.87, 6.17, 34.97], [7.11, 7.85, 34.88], [1.99, 6.86, 30.62], [5.74, 4.37, 32.86]], "largest_force_eV_per_A": 0.047}, "notes_on_the_results": {"warnings": ["The joined cell has next to no gap in r²SCAN, so the offsets depend on how the states there are filled.", "The joined cell has rearranged, moving an atom of Ca in Ca₂Si by 1.6 Å and an atom of Ge in GeTe by 3.0 Å, and another search could end elsewhere.", "The crystals have begun to react or mix, and the values include that. These atoms have lost at least half of their shortest bonds to their own crystal, and are bonded to the other: 2 Ge of GeTe (from Te to Si).", "The comparison with measurements had no search of the whole zone, and took every spin–orbit shift from r²SCAN, so it doesn't test how the edges of GeTe are found here."]}, "run_times": ["structure search with the learned potential PET-MAD and D3 (138 atoms): 268 s on 16 vCPUs (AMD EPYC).", "r²SCAN+rVV10 potentials and edges of a bulk crystal in our DFT code, 2 runs (2 to 12 atoms): 7 to 11 s each on 16 vCPUs (AMD EPYC).", "HSE06 band edges of a bulk crystal in our DFT code, 2 runs (2 to 12 atoms): 11 to 19 s each on 16 vCPUs (AMD EPYC, Intel Xeon).", "r²SCAN+rVV10 relaxation of a slab in our DFT code, 3 runs (66 to 138 atoms): 81 to 786 s each on 16 vCPUs (AMD EPYC, Intel Xeon).", "r²SCAN+rVV10 single point of a slab in our DFT code, 3 runs (66 to 138 atoms): 50 to 372 s each on 16 vCPUs (AMD EPYC, Intel Xeon).", "HSE06 band edges of Ca₂Si, at listed points and over the zone, in our DFT code (12 atoms): 16 s on 16 vCPUs (Intel Xeon).", "HSE06 band edges of GeTe, at listed points and over the zone, in our DFT code (2 atoms): 11 s on 16 vCPUs (AMD EPYC).", "HSE06 band edges of GeTe over the zone, without and with spin–orbit coupling, each started from r²SCAN, in our DFT code (2 atoms): 110 s on 16 vCPUs (Intel Xeon)."]}